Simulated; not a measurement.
{"formula": "Cd2SbCl", "space_group": "I-42d", "property": "effective masses", "method": {"name": "r²SCAN+rVV10 without spin–orbit coupling or phonons, as the bare bands' conductivity masses, averaged over each edge's carriers at 300 K", "program": "The DFT code and BoltzTraP2 26.3.1", "known_error": "In our tests against HSE06 with spin–orbit coupling, r²SCAN's mean masses were 8% off for the electrons of 12 semiconductors and 13% off for the holes of nine, which were mostly too light."}, "notes": ["A carrier's mass is the harmonic mean over directions.", "The distance to the next band is the least at one k-point, among the states within 0.1 eV of the edge.", "Spin–orbit coupling on its heavy atoms can change the masses markedly.", "Coordinates of k are in the reciprocal axes of the conventional cell.", "The remaining notes are on the crystal's structure and ground state.", "Without spin–orbit coupling, a narrow gap in r²SCAN+rVV10 of a compound of Sb, Te, Hg or Tl can be too wide as well as too narrow."], "values": {"electron_mass_mₑ": 0.12, "electron_masses_by_direction_mₑ": {"in the ab plane": 0.13, "along c": 0.11}, "electron_density_of_states_mass_mₑ": 0.11, "effective_density_of_conduction_states_at_300_K_per_cm3": 9.6e+17, "conduction_bottom_at": "Γ", "distance_to_the_next_conduction_band_eV": 2.09, "hole_mass_mₑ": 1.5, "hole_masses_by_direction_mₑ": {"in the ab plane": 2.7, "along c": 0.77}, "hole_density_of_states_mass_mₑ": 4.8, "effective_density_of_valence_states_at_300_K_per_cm3": 2.6e+20, "valence_top_at": "near k = (0.23, 0.23, 0)", "distance_to_the_next_valence_band_eV": 0.14}, "structure": {"cell": {"a": 6.125, "c": 13.637}, "sites": [["Cd", "8d", 0.2402, 0.25, 0.125], ["Sb", "4a", 0, 0, 0], ["Cl", "4b", 0, 0, 0.5]], "relaxed_in": "r²SCAN+rVV10", "starting_structure": "a guess, made by putting other elements into a known structure and scaling its cell"}, "ground_state": {"method": "r²SCAN+rVV10", "program": "dft", "energy_above_hull_meV_per_atom": 103, "magnetic_order": "none"}, "run_times": {"this_property": ["r²SCAN+rVV10 single point with band energies, 3 runs (8 atoms, 5×5×5 k-mesh): from 15 s (bands at 1 k-point) to 31 s (bands at 39 k-points) on 4 vCPUs (Intel Xeon), summing to 73 s.", "r²SCAN+rVV10 single point with band energies, 4 runs (8 atoms, 5×5×5 k-mesh): from 19 s (bands at 159 k-points) to 61 s (bands at 320 k-points) on 16 vCPUs (Intel Xeon), summing to 2.1 min.", "BoltzTraP2, band interpolation and Boltzmann transport (8 atoms, 4 bands, 431 irreducible k-points): 10 s on 4 vCPUs (AMD EPYC).", "Together these used 40 vCPU-minutes."]}}